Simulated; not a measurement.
{"subject": "Segregation of Ru to the Σ13 (510)[001] symmetric tilt boundary of Cu (fcc)", "series": ["Guests at the Σ13 (510)[001] symmetric tilt boundary of Cu (fcc), in which the guest changes", "Ru at the grain boundaries of Cu (fcc), in which the boundary changes", "Ru at the Σ13 (510)[001] symmetric tilt boundary of fcc metals, in which the host changes"], "method": "Plane-wave PAW r²SCAN, at a cutoff of 450 eV, with no spin–orbit coupling, zero-point energy or entropy. The periodic cell has 204 sites and one guest for every 0.98 nm² of the boundary, 9.1 Å from its images. Its size is fixed, and its second boundary, whose atoms are held, is 12.1 Å away. The learned potential PET-MAD proposed forms at the boundary from 27 starts. r²SCAN relaxed 7 of those forms, mostly the likeliest to be lowest. The perfect crystal, in a cell of 108 sites, was searched likewise. The starts had the guest both on sites and in holes, and an atom that it replaces goes to the perfect crystal. A guest beside a vacancy wasn't tried, and a large one may lie lower there. Relaxations ran to 0.015 eV/Å, looser than the program's default, on 4 k-points with a Gaussian smearing of 0.25 eV. Each energy is a single point on 25 k-points, at a smearing of 0.15 eV, with a search for lower electronic states, extrapolated to no smearing. In those the program solves a few k-points and interpolates to the rest, which isn't its default, and the search's trials take a coarser mesh. The other cells' meshes are about as dense. The other methods are such single points on r²SCAN's lowest structures, scaled to their own volume of Cu: PBEsol (360 eV, lengths × 0.9964) and RPBE (360 eV, lengths × 1.0269). Neighbours are an element's atoms up to 1.25 times as far as its nearest. A segregation energy is a form's energy less that of the guest's lowest form in the perfect crystal, so a negative one means that the boundary binds it. Whether the guest would dissolve or precipitate isn't tested.", "known_errors": "In our tests on 14 cases in metals, twice the area moved the lowest segregation energy by 0.04 eV on average (6% of the mean size, and at most 0.20 eV), and the change in the work of separation by 0.05 eV on average (5% of the mean size, and at most 0.39 eV). Harder searches on other potentials found a form over 0.05 eV lower, in the bulk or at the boundary, in none of 40 random cases, and on the faces in 1 of 40.", "lab_check": "This sort missed its lab check, of segregation energies in metals. Differences between guests' enthalpies in one metal were off by 0.43 eV, or 139% of their measured size. The median of three of our higher-energy boundaries stood for a polycrystal. Ours is the lowest site's energy at 0 K, while a measurement is made hot, and averages over many sites.", "clean_boundary": {"method": "r²SCAN", "crystal": "fcc", "sigma": 13, "disorientation_deg": 22.62, "energy_J_m2": 0.942, "excess_volume_A": 0.22, "work_of_separation_J_m2": 2.78, "roomiest_hole_radius_A": 2.04, "roomiest_hole_radius_in_the_bulk_A": 1.79, "repeat_in_coincidence_cells": 1, "found_by": "A search of 1,031 trials on interatomic potentials, ranked by the learned PET-MAD, varied the grains' slide, the boundary's number of atoms and its repeat, at the crystal's composition. r²SCAN relaxed the lowest candidates, and this is the lowest of those that ended soundly, or the simplest that ties with it. Another form lies within 3% of its energy."}, "in_the_perfect_crystal": [{"form": "in place of Cu", "r²SCAN": {"site_without_the_guest": {"neighbours": "12 Cu at a mean 2.53 Å", "Voronoi_volume_A3": 11.4}, "guest_to_neighbours_A": {"Cu": [2.55, 2.55, 2.56, 2.56, 2.56, 2.56, 2.56, 2.56, 2.56, 2.56, 2.56, 2.56]}, "guest_Voronoi_volume_A3": 11.8, "largest_move_of_the_host_A": 0.03, "guest_Bader_charge_e": -0.25, "guest_Hirshfeld_moment_muB": 0.0}, "PBEsol": {"guest_Hirshfeld_moment_muB": 0.0}, "RPBE": {"guest_Hirshfeld_moment_muB": 0.0}}], "at_the_boundary": [{"form": "in place of Cu, on the plane (the roomiest site)", "such_places_per_nm2": 3.07, "r²SCAN": {"site_without_the_guest": {"neighbours": "14 Cu at a mean 2.79 Å", "Voronoi_volume_A3": 14.6}, "guest_to_neighbours_A": {"Cu": [2.63, 2.63, 2.66, 2.66, 2.67, 2.67, 2.84, 2.85, 2.89, 2.9, 2.9, 2.9, 2.94, 2.95]}, "guest_Voronoi_volume_A3": 14.8, "largest_move_of_the_host_A": 0.05, "guest_Bader_charge_e": -0.02, "guest_Hirshfeld_moment_muB": 1.38, "segregation_energy_eV": -0.28}, "PBEsol": {"guest_Hirshfeld_moment_muB": 0.0}, "RPBE": {"guest_Hirshfeld_moment_muB": 0.88}}, {"form": "in place of Cu, on the plane", "such_places_per_nm2": 3.07, "r²SCAN": {"site_without_the_guest": {"neighbours": "12 Cu at a mean 2.61 Å", "Voronoi_volume_A3": 12.6}, "guest_to_neighbours_A": {"Cu": [2.6, 2.6, 2.6, 2.6, 2.62, 2.63, 2.64, 2.64, 2.64, 2.64, 2.69, 2.69]}, "guest_Voronoi_volume_A3": 13.0, "largest_move_of_the_host_A": 0.07, "guest_Bader_charge_e": -0.21, "guest_Hirshfeld_moment_muB": 0.67, "segregation_energy_eV": -0.07}}, {"form": "in place of Cu, 2.2 Å from the plane", "such_places_per_nm2": 6.14, "r²SCAN": {"site_without_the_guest": {"neighbours": "12 Cu at a mean 2.59 Å", "Voronoi_volume_A3": 12.0}, "guest_to_neighbours_A": {"Cu": [2.42, 2.47, 2.48, 2.58, 2.58, 2.58, 2.61, 2.62, 2.62, 2.67, 2.77, 2.78]}, "guest_Voronoi_volume_A3": 12.3, "largest_move_of_the_host_A": 0.13, "guest_Bader_charge_e": -0.24, "guest_Hirshfeld_moment_muB": 0.0, "segregation_energy_eV": -0.01}}, {"form": "in place of Cu, 3.5 Å from the plane", "such_places_per_nm2": 6.14, "r²SCAN": {"site_without_the_guest": {"neighbours": "12 Cu at a mean 2.54 Å", "Voronoi_volume_A3": 11.5}, "guest_to_neighbours_A": {"Cu": [2.54, 2.54, 2.54, 2.54, 2.54, 2.54, 2.56, 2.56, 2.59, 2.59, 2.6, 2.65]}, "guest_Voronoi_volume_A3": 11.9, "largest_move_of_the_host_A": 0.07, "guest_Bader_charge_e": -0.23, "guest_Hirshfeld_moment_muB": 0.0, "segregation_energy_eV": 0.0}}, {"form": "in place of Cu, 1.9 Å from the plane", "such_places_per_nm2": 6.14, "r²SCAN": {"site_without_the_guest": {"neighbours": "12 Cu at a mean 2.57 Å", "Voronoi_volume_A3": 11.9}, "guest_to_neighbours_A": {"Cu": [2.47, 2.47, 2.52, 2.55, 2.55, 2.57, 2.63, 2.63, 2.65, 2.65, 2.67, 2.74]}, "guest_Voronoi_volume_A3": 12.2, "largest_move_of_the_host_A": 0.1, "guest_Bader_charge_e": -0.25, "guest_Hirshfeld_moment_muB": 0.0, "segregation_energy_eV": 0.01}}, {"form": "on a site of Cu, whose atom it has pushed into a hole, on the plane", "such_places_per_nm2": 3.07, "r²SCAN": {"site_without_the_guest": {"neighbours": "14 Cu at a mean 2.79 Å", "Voronoi_volume_A3": 14.6}, "guest_off_that_site_A": 0.38, "guest_to_neighbours_A": {"Cu": [2.36, 2.48, 2.48, 2.65, 2.65, 2.86, 2.86, 2.86, 2.87]}, "guest_Voronoi_volume_A3": 14.1, "largest_move_of_the_host_but_for_the_pushed_atom_A": 0.25, "guest_Bader_charge_e": -0.11, "guest_Hirshfeld_moment_muB": 0.64, "segregation_energy_eV": 0.17}}, {"form": "in place of Cu, on the plane (the tightest site)", "such_places_per_nm2": 3.07, "r²SCAN": {"site_without_the_guest": {"neighbours": "10 Cu at a mean 2.41 Å", "Voronoi_volume_A3": 10.6}, "guest_to_neighbours_A": {"Cu": [2.43, 2.44, 2.44, 2.44, 2.44, 2.44, 2.47, 2.47, 2.55, 2.55]}, "guest_Voronoi_volume_A3": 11.4, "largest_move_of_the_host_A": 0.09, "guest_Bader_charge_e": -0.28, "guest_Hirshfeld_moment_muB": 0.1, "segregation_energy_eV": 0.59}}], "lowest_form": {"segregation_energy_eV": {"r²SCAN": -0.28, "PBEsol": -0.18, "RPBE": -0.01}, "agreement": "In r²SCAN and PBEsol the boundary binds the guest. In RPBE the value is within 0.05 eV of zero. They span 0.27 eV, or 96% of the largest."}, "cohesion": {"method": "The cell is parted at the weakest cut that was found for the clean boundary (others may be as weak) by 13 Å of vacuum, with a dipole correction, and relaxed. The change in the work of separation is the guest's energy on the faces less that in its lowest form at the boundary (Rice and Wang's measure), so a positive one strengthens it and a negative one embrittles it. This is ideal brittle parting, with no plasticity, and it matters only as far as the guest gathers there. r²SCAN relaxed 6 of the potential's forms on the faces.", "lab_check": "This sort passed its lab check, of the sign of a guest's effect on cohesion in metals. Most of those measurements are loose, and the size of the change is unchecked.", "with_the_guest_in_its_lowest_form_on_or_just_under_either_face": {"form": "in place of Cu, 2.6 Å beneath the outermost plane of a face", "r²SCAN": {"site_without_the_guest": {"neighbours": "12 Cu at a mean 2.52 Å", "Voronoi_volume_A3": 11.3}, "guest_to_neighbours_A": {"Cu": [2.51, 2.52, 2.52, 2.52, 2.54, 2.54, 2.56, 2.56, 2.58, 2.59, 2.59, 2.59]}, "guest_Voronoi_volume_A3": 11.7, "largest_move_of_the_host_A": 0.07, "guest_Bader_charge_e": -0.23, "guest_Hirshfeld_moment_muB": 0.0, "change_in_work_function_eV": 0.02, "segregation_energy_eV": -0.04}, "PBEsol": {"guest_Hirshfeld_moment_muB": 0.0}, "RPBE": {"guest_Hirshfeld_moment_muB": 0.0}, "change_in_work_of_separation_eV_per_guest": {"r²SCAN": 0.24, "PBEsol": 0.15, "RPBE": -0.01}, "at_this_coverage": {"r²SCAN": {"J_m2": 0.04, "percent_of_the_clean_work": 1.4}}, "agreement": "In r²SCAN and PBEsol it raises the work of separation of the boundary. In RPBE the value is within 0.05 eV of zero. They span 0.25 eV, or 104% of the largest."}, "with_the_guest_left_where_that_cut_finds_it": {"form": "in place of Cu, 0.8 Å beneath the outermost plane of a face, though open to the vacuum", "r²SCAN": {"site_without_the_guest": {"neighbours": "8 Cu at a mean 2.50 Å"}, "guest_to_neighbours_A": {"Cu": [2.55, 2.56, 2.56, 2.56, 2.56, 2.56, 2.56, 2.57]}, "largest_move_of_the_host_A": 0.06, "guest_Bader_charge_e": -0.12, "guest_Hirshfeld_moment_muB": 1.53, "change_in_work_function_eV": 0.04, "segregation_energy_eV": 0.55}, "PBEsol": {"guest_Hirshfeld_moment_muB": 0.0}, "RPBE": {"guest_Hirshfeld_moment_muB": 1.18}, "change_in_work_of_separation_eV_per_guest": {"r²SCAN": 0.83, "PBEsol": 0.93, "RPBE": 0.74}, "at_this_coverage": {"r²SCAN": {"J_m2": 0.14, "percent_of_the_clean_work": 4.9}}, "agreement": "The methods agree on the sign. In r²SCAN, PBEsol and RPBE it raises the work of this parting, which isn't the easiest. They span 0.19 eV, or 20% of the largest."}}, "structure": {"about": "The lowest form at the boundary, relaxed in r²SCAN, in Å, from the guest outwards. The boundary is normal to z.", "cell": [[10.727, 0.0, 0.0], [0.0, 9.116, 0.0], [0.0, 0.0, 24.288]], "atoms": "Ru 0.00 0.00 0.00; Cu -1.81 -1.90 0.01; Cu 1.81 -1.90 0.01; Cu 1.82 1.57 -1.15; Cu -1.82 1.57 -1.15; Cu 1.81 1.57 1.16; Cu -1.82 1.57 1.16; Cu 0.00 -2.13 -1.88; Cu 0.00 -2.13 1.89; Cu 1.79 -0.54 -2.21; Cu -1.79 -0.55 -2.21; Cu 1.79 -0.55 2.22; Cu -1.79 -0.55 2.22; Cu 0.00 1.17 -2.70; Cu 0.00 1.17 2.71; Cu 3.57 -0.04 0.00; Cu -3.58 -0.04 0.00; Cu 0.00 3.35 -1.50; Cu 0.00 3.35 1.52; Cu 0.00 -3.71 0.01; Cu 1.80 3.67 0.01; Cu -1.80 3.67 0.01; Cu 0.00 -0.85 -4.09; Cu 0.00 -0.85 4.11; Cu 3.58 -2.14 -1.90; Cu -3.58 -2.14 -1.90; Cu 3.58 -2.14 1.91; Cu -3.58 -2.14 1.91; Cu 1.79 -3.86 -1.77; Cu -1.79 -3.86 -1.76; Cu -1.79 -3.86 1.78; Cu 1.79 -3.86 1.78; Cu 3.58 1.19 -2.75; Cu -3.59 1.19 -2.75; Cu 3.58 1.19 2.76; Cu -3.58 1.19 2.76; Cu 1.78 3.06 -3.15; Cu -1.79 3.06 -3.15; Cu 1.79 3.05 3.16; Cu -1.79 3.05 3.16; Cu 1.78 0.88 -4.43; Cu -1.78 0.88 -4.43; Cu 1.78 0.88 4.44; Cu -1.78 0.88 4.45; Cu 1.78 -2.52 -3.80; Cu -1.79 -2.52 -3.80; Cu 1.78 -2.52 3.81; Cu -1.79 -2.52 3.81; Cu 3.58 3.35 -1.52; Cu -3.59 3.35 -1.52; Cu 3.58 3.35 1.54; Cu -3.58 3.35 1.54; Cu -3.59 -3.71 0.01; Cu 3.59 -3.71 0.01; Cu 0.00 -4.25 -3.47; Cu 0.00 -4.25 3.49; Cu 0.00 2.67 -4.81; Cu 3.57 -0.85 -4.10; Cu -3.57 -0.85 -4.10; Cu 0.00 2.67 4.82; Cu 3.57 -0.85 4.12; Cu -3.57 -0.85 4.12; Cu 5.36 -1.87 0.01; Cu 5.36 1.54 -1.15; Cu 5.36 1.54 1.16; Cu 5.36 -0.55 -2.24; Cu 5.36 -0.55 2.25; Cu -0.01 0.57 -6.21; Cu 0.00 0.57 6.22; Cu 1.78 -1.15 -5.91; Cu -1.79 -1.15 -5.91; Cu -0.01 -2.89 -5.58; Cu 1.78 -1.16 5.93; Cu 0.00 -2.89 5.59; Cu -1.79 -1.16 5.93; Cu 5.36 3.65 0.01; Cu 3.57 -4.25 -3.49; Cu -3.58 -4.25 -3.49; Cu 3.57 -4.25 3.50; Cu -3.58 -4.25 3.50; Cu 3.57 2.68 -4.82; Cu -3.58 2.68 -4.82; Cu 3.57 2.68 4.84; Cu -3.58 2.68 4.84; Cu 5.36 -3.86 -1.77; Cu 5.36 -3.86 1.79; Cu 5.36 3.05 -3.16; Cu 5.36 3.05 3.17; Cu 5.36 0.88 -4.45; Cu 5.36 0.88 4.46; Cu 5.36 -2.52 -3.81; Cu 5.36 -2.52 3.82; Cu 1.78 4.47 -5.21; Cu -1.79 4.47 -5.21; Cu 1.78 4.47 5.22; Cu -1.79 4.47 5.22; Cu 1.78 2.31 -6.54; Cu -1.79 2.31 -6.54; Cu 1.78 2.31 6.56; Cu -1.79 2.31 6.56; Cu 3.57 0.57 -6.21; Cu -3.58 0.57 -6.21; Cu 3.57 0.57 6.22; Cu -3.58 0.57 6.22; Cu 3.57 -2.89 -5.59; Cu -3.58 -2.89 -5.59; Cu 3.57 -2.89 5.60; Cu -3.58 -2.89 5.60; Cu -0.01 -1.47 -7.69; Cu -0.01 -1.47 7.70; Cu -0.01 4.07 -6.92; Cu -0.01 4.06 6.93; Cu 5.36 -1.16 -5.92; Cu 5.36 -1.16 5.93; Cu 1.78 -3.26 -7.31; Cu -1.79 -3.26 -7.31; Cu 1.78 -3.26 7.32; Cu -1.79 -3.26 7.33; Cu 1.78 0.27 -8.03; Cu -1.79 0.27 -8.03; Cu 1.78 0.27 8.04; Cu -1.79 0.27 8.04; Cu -0.01 1.94 -8.33; Cu -0.01 1.94 8.34; Cu 3.57 -1.47 -7.69; Cu -3.58 -1.47 -7.69; Cu 3.57 -1.47 7.70; Cu -3.58 -1.47 7.70; Cu 5.36 4.47 -5.21; Cu 5.36 4.47 5.22; Cu 5.36 2.31 -6.55; Cu 5.36 2.31 6.56; Cu 3.57 4.07 -6.93; Cu -3.58 4.07 -6.93; Cu 3.57 4.06 6.94; Cu -3.58 4.06 6.94; Cu 3.57 1.94 -8.33; Cu -3.58 1.94 -8.33; Cu 3.57 1.94 8.34; Cu -3.58 1.94 8.34; Cu 1.78 3.67 -8.65; Cu -1.80 3.67 -8.65; Cu 1.78 3.67 8.66; Cu -1.80 3.66 8.66; Cu 5.36 -3.26 -7.31; Cu 5.36 -3.26 7.33; Cu 5.36 0.27 -8.03; Cu 5.36 0.27 8.04; Cu -0.01 -3.64 -8.98; Cu -0.01 -3.64 9.00; Cu 1.78 -1.77 -9.39; Cu -1.80 -1.77 -9.39; Cu 1.78 -1.77 9.40; Cu -1.80 -1.77 9.40; Cu -0.01 -0.04 -9.89; Cu -0.01 -0.04 9.90; Cu 3.57 -3.64 -8.98; Cu -3.58 -3.63 -8.98; Cu 3.57 -3.64 9.00; Cu -3.58 -3.64 9.00; Cu 1.78 1.55 -10.24; Cu -1.80 1.55 -10.24; Cu 3.57 -0.04 -9.89; Cu 1.78 1.55 10.25; Cu -1.80 1.55 10.25; Cu -3.59 -0.04 -9.89; Cu 3.57 -0.04 9.90; Cu -3.59 -0.04 9.90; Cu 5.35 3.67 -8.65; Cu 5.36 3.67 8.66; Cu -0.01 3.27 -10.37; Cu -0.01 3.27 10.38; Cu 5.35 -1.77 -9.39; Cu 5.35 -1.77 9.40; Cu -0.01 -2.13 -10.98; Cu -0.01 -2.13 10.99; Cu 3.57 3.27 -10.37; Cu -3.59 3.27 -10.37; Cu 3.57 3.27 10.38; Cu -3.59 3.27 10.38; Cu 1.78 -3.93 -10.62; Cu -1.80 -3.93 -10.62; Cu 1.78 -3.93 10.63; Cu -1.80 -3.93 10.63; Cu 5.35 1.55 -10.24; Cu 5.35 1.55 10.25; Cu 3.57 -2.13 -10.98; Cu -3.59 -2.13 -10.98; Cu 3.57 -2.13 10.99; Cu -3.59 -2.13 10.99; Cu -0.01 1.28 -12.14; Cu 1.78 -0.56 -12.14; Cu -1.80 -0.56 -12.14; Cu 5.35 -3.93 -10.62; Cu 5.35 -3.93 10.63; Cu 1.78 3.11 -12.14; Cu -1.80 3.11 -12.14; Cu 3.57 1.28 -12.14; Cu -3.59 1.28 -12.14; Cu -0.01 -4.24 -12.14; Cu 5.35 -0.56 -12.14; Cu 3.57 -4.24 -12.14; Cu -3.59 -4.24 -12.14; Cu 5.35 3.11 -12.14"}, "run_times": ["relaxations with the learned potential PET-MAD, which propose the guest's sites, 3 runs (108 to 204 atoms): 120 to 323 s each on 16 vCPUs (AMD EPYC, Intel Xeon).", "r²SCAN relaxation, 4 runs (108 to 109 atoms): 95 to 353 s each on 8 vCPUs (AMD EPYC).", "r²SCAN single point, with a search for lower electronic states, in the DFT code (108 atoms): 354 s on 16 vCPUs (AMD EPYC).", "r²SCAN single point, with a search for lower electronic states, in the DFT code, 3 runs (108 to 204 atoms): 28 to 78 s each on one H200.", "PBEsol stresses of the perfect crystal, for its lattice, in the DFT code (1 atoms): 4 s on 16 vCPUs (AMD EPYC).", "PBEsol single point, with a search for lower electronic states, in the DFT code, 2 runs (108 atoms): 319 to 565 s each on 8 vCPUs (AMD EPYC).", "RPBE stresses of the perfect crystal, for its lattice, in the DFT code (1 atoms): 5 s on 16 vCPUs (AMD EPYC).", "RPBE single point, with a search for lower electronic states, in the DFT code, 2 runs (108 atoms): 466 to 758 s each on 8 vCPUs (AMD EPYC).", "r²SCAN relaxation, 9 runs (204 to 205 atoms): 237 to 1,347 s each on 16 vCPUs (AMD EPYC, Intel Xeon).", "r²SCAN relaxation, in which at least one calculation stopped for want of memory: 1,612 s on 16 vCPUs (Intel Xeon).", "r²SCAN relaxation (204 atoms): 1,023 s on 32 vCPUs (AMD EPYC).", "r²SCAN single point, with a search for lower electronic states, in the DFT code, 10 runs (204 to 205 atoms): 46 to 184 s each on one H100.", "PBEsol single point, with a search for lower electronic states, in the DFT code, 3 runs (204 atoms): 39 to 78 s each on one H100.", "PBEsol single point, with a search for lower electronic states, in the DFT code (204 atoms): 1,333 s on 16 vCPUs (Intel Xeon).", "RPBE single point, with a search for lower electronic states, in the DFT code, 3 runs (204 atoms): 41 to 52 s each on one H100.", "RPBE single point, with a search for lower electronic states, in the DFT code (204 atoms): 913 s on 16 vCPUs (AMD EPYC).", "r²SCAN relaxation, 7 runs (204 atoms): 15 to 49 s each on one H100.", "PBEsol single point, with a search for lower electronic states, in the DFT code (204 atoms): 42 s on one H200.", "RPBE single point, with a search for lower electronic states, in the DFT code (204 atoms): 38 s on one H200."]}